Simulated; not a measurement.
{"formula": "SrPt4Sb6", "space_group": "C2/c", "property": "orbital make-up of the electronic states", "method": {"name": "r²SCAN, with Löwdin's projections of the states", "program": "our DFT code", "known_error": "In our tests on 61 crystals, our DFT code and VASP agreed within 0.05 eV on a centre and 1 point on a share nine times in ten, but another choice of orbitals often changes a share by 10 to 60% of itself, and typically moves a centre by 0.1 eV, or by 0.3 for an early metal's d and 0.7 for a metal's p."}, "notes": ["Our DFT code projects the states on free atoms' orbitals, made orthogonal by Löwdin's method, and our own script averages over energy, so counts and shares are approximate.", "A shell's centre is the mean energy of the middle 80% of its filled states, over all its element's atoms, and its marks are the means around their 10% and 90% points. Its count includes its share of the bonds, so a formally empty shell has one too.", "Energies are from the Fermi level, and states are counted down to −12 eV, or −17 for Sb 5s and Sb 5p. A shell may have gaps between its marks, so its centre is a mean and needn't be a level. Weight in a distant band can pull a mark far out, and the centre too.", "Densities of states are of both spins, and are converged to about 5%, except beside narrow peaks and in dips. Those at the Fermi level are averaged over about 0.1 eV, so beside a steep edge they take in its tail.", "The rest of the states lies in shells that aren't named, such as most elements' outer s, or in no orbital, as between the atoms. Most metals' empty p shells aren't projected on, so their neighbours' counts and shares take in part of that weight.", "The empty d shell of Sr is projected on for the shares, and not for the counts.", "The d shell of Sr is wide enough to take in part of the neighbours' states, so its weight at the Fermi level can be too high.", "These states are calculated without spin–orbit coupling, which would split Pt 5d and Sb 5p.", "The remaining notes are on the crystal's structure and ground state.", "The ground state's band edges weren't searched for again with spin–orbit coupling, so its gap with that may be too wide. The ground state's two gaps alone don't show whether spin–orbit coupling has inverted the bands."], "caution": "The crystal's structure or ground state is in some doubt; see the notes after the results.", "structure": {"cell": {"a": 9.281, "b": 8.968, "c": 12.986, "beta": 91.42}, "sites": [["Sr", "4e", 0, 0.0883, 0.25], ["Pt", "4a", 0, 0, 0], ["Pt", "4b", 0, 0.5, 0], ["Pt", "8f", 0.2174, 0.213, 0.7506], ["Sb", "8f", 0.1226, 0.2455, 0.9402], ["Sb", "8f", 0.124, 0.4828, 0.6881], ["Sb", "8f", 0.2473, 0.3794, 0.439]], "relaxed_in": "r²SCAN", "starting_structure": "a guess, made by putting other elements into another crystal's structure, and relaxing or resizing it with learned potentials"}, "values": {"filled_shells": {"Pt 5d": {"electrons_per_atom": 9.1, "centre_eV": -3.58, "lower_mark_eV": -5.4, "upper_mark_eV": -2.3}, "Sb 5s": {"electrons_per_atom": 1.7, "centre_eV": -9.63, "lower_mark_eV": -11.7, "upper_mark_eV": -4.1}, "Sb 5p": {"electrons_per_atom": 3.4, "centre_eV": -3.47, "lower_mark_eV": -6.8, "upper_mark_eV": -0.9}}, "states_at_the_fermi_level_per_eV_per_atom": 0.009, "mean_states_per_eV_per_atom_in_ranges_from_the_fermi_level": {"−1.5 to 0 eV": 0.41, "−0.3 to 0 eV": 0.079, "0 to 0.3 eV": 0.022, "0 to 1.5 eV": 0.29}, "shares_at_the_fermi_level_percent": {"Sb 5p": 62, "Pt 5d": 14, "Sb 5s": 7, "Sr 4d": 1, "the rest": 16}, "states_at_the_fermi_level_per_eV_per_atom_of_its_element": {"Sr 4d": 0.001, "Pt 5d": 0.004, "Sb 5s": 0.001, "Sb 5p": 0.011}}, "ground_state": {"method": "r²SCAN", "program": "our DFT code", "energy_above_hull_meV_per_atom": 0, "magnetic_order": "none"}, "notes_on_the_results": {"notes": ["Within 1.5 eV of the Fermi level the density of states, per eV and atom and averaged over about 0.1 eV, is highest (0.64) at −1.30 eV. Within 1.5 eV of the Fermi level it is lowest (0.006) at +0.05 eV.", "The remaining notes are on the crystal's structure and ground state.", "The ground state's bands, in r²SCAN, touch or overlap only slightly, and that functional can close a real gap."]}, "run_times": {"this_property": ["Our DFT code, r²SCAN single point with density of states, 2 runs (22 atoms, 75 k-points, 500-point k-mesh for the density of states): 1.9 to 4.2 min each on 16 vCPUs (Intel Xeon).", "Of these, the runs added for the analysis of the shells (methods run: r²SCAN) used 67 vCPU-minutes.", "Of these, the runs added for the analysis of the Fermi level (methods run: r²SCAN) used 30 vCPU-minutes.", "A calculation may also rest on runs that weren't added for it."]}}